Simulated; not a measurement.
{"property": "local vibrational modes of a defect", "host": "silicon", "formula": "Si", "defect": "Ge on a site of Si paired with an interstitial H", "symbol": "Ge_Si–H_i", "charge": "-1", "space_group_of_the_host": "Fd-3m", "series": ["Local modes of an interstitial H paired with another defect, in silicon", "Local modes of Ge_Si–H_i in silicon, by charge", "Local modes of Ge_Si–H_i(-1) across hosts"], "method": "Every value is calculated by DFT, and not measured, in the plane-wave PAW program VASP 6.6.1, and is in the meta-GGA r²SCAN unless it's under another method's name. The cell has 216 sites, on the lattice of r²SCAN in our DFT code, with one mean-value k-point, a cutoff of 500 eV and the PAW files Ge_d, H_GW and Si. Its charge has a uniform background, and its forces no correction for that. Each run began with a rough one in PBEsol, from neutral atoms, whose mismatch in charge can set off a BRMIX warning there. The form and spin that it starts from were the lowest at this charge in HSE06, in a search of many sites, shapes and spins in our DFT code, on an earlier build, in which this charge is stable for some Fermi levels. That leaves out states whose carrier spreads into the host's bands. Such a search misses a lower form in about 4% of cases. r²SCAN relaxed that start, and moved the light atom (H#1) by ±0.02 Å along three axes. The other force constants began as the perfect supercell's in r²SCAN, with guessed springs for new bonds. Those that a local mode needs were then calculated, by further moves along it, until at least 95% of it lay along calculated moves. That analysis is by our own code. To compare methods, r²SCAN, the screened hybrid HSE06 and the GGAs PBEsol and RPBE were each set to relax the defect in a cell of 64 sites with one k-point, and to move it there along the highest of those modes, up to three (only the highest of a degenerate set), allowing for a small change in their shape. All keep that one lattice. Each method's own would change its values. A stretch's anharmonic levels solve Schrödinger's equation on r²SCAN's curve along that mode alone. That leaves out its coupling to bends, rotation and the neighbours' own motion, which matters most for H between two atoms or in a strong hydrogen bond. There is no dispersion term, spin–orbit coupling, temperature or zero-point expansion of the lattice.", "lab_check": "For modes of H, r²SCAN passed a check against 43 measured lines, mostly stretches, in Si, Ge, III–V and II–VI compounds and oxides. Taking the anharmonic fundamental where one is given, it was 3.3% off on average and 12% at worst, and its changes between defects in one host were 15% off, with the right sign in all 61 that were over 3%. Ten of those stretches have only a harmonic value, which was 5% too high on average. With the same anharmonic shifts, HSE06 was about 4% off (mostly too high), PBEsol 6% (mostly too low) and RPBE 3%. Over both H and heavier atoms, 45 isotope shifts were 4.6% off. Most of the measured lines were read in abstracts, reviews and tables, and no mode in a gap of the host's bands was among them.", "known_error": "In four defects in silicon, a 2×2×2 k-mesh changed the local modes in this cell by at most 1.3%. But it changed the two of H beside Pt by 6% and 25%, and H beside Ag didn't converge on it, so a defect with a deep level and a soft bond can be much further off. Harder PAW files at 950 eV changed 115 defects' modes by 0.5% on average and 7% at most. Moving every atom changed three defects' by at most 0.2%. A mode near a band's edge can count as local in one cell and not in another, and one can be missed if it's weakly localised, above all in a gap, or if it lies mostly on a displaced neighbour. Under 1,000 cm⁻¹ HSE06's values, which come from its forces, are now and then rough. ", "definitions": "A local mode here lies outside the perfect crystal's phonon bands (over 1% above their top, or in a gap and 2.5% clear of them), and has at least 30% of its kinetic energy on the light atoms and their neighbours. The defect's other atoms may have modes of their own, which are given apart, and only where they were calculated and lie over 2% above the bands. The point group is that of the atoms within about 3 Å of the defect, to 0.05 Å. Modes that it makes degenerate are given as one, at their mean, since the cell's shape and its k-points can split them, and can lower the point group too. Wavenumbers are harmonic unless they're called anharmonic, and are for each element's commonest isotope. Whether a mode shows in infrared absorption or Raman scattering isn't calculated. A light atom's force constants and own wavenumbers are with every other atom held, along its three principal axes, and aren't lines of a spectrum. Its quartiles are those of the wavenumbers among which its kinetic energy along that axis is shared once all atoms move. Inside the host's bands these are rough, since they rest mostly on the perfect crystal's force constants, and are no sharp lines. A small v is a vacancy.", "structure_in_r²SCAN": {"shape": "One H lies between the sites, with 1 Si at 1.64 Å. One Ge lies on a 4-fold site of Si, with 4 Si at 2.41 to 2.58 Å. Those two atoms are 4.22 Å apart.", "point_group": "C3v", "atoms_Å": {"H#1": "0.000 0.000 0.000", "Si#2": "0.948 0.947 -0.947", "Ge#3": "2.435 2.434 -2.434"}, "largest_force_left_eV/Å": 0.007}, "electrons_in_r²SCAN": {"net_spin_μB": 0, "least_gap_within_one_spin_at_the_k_point_eV": 0.96, "energies_of_other_net_spins_above_it_unrelaxed_with_64_sites_and_one_k_point_eV": {"2 μB": 1.2}}, "top_of_the_host's_phonon_bands_in_r²SCAN": "519 cm⁻¹, from the force constants of a perfect cell of 216 sites.", "local_modes": [{"r²SCAN_wavenumber_cm⁻¹": 1299, "degeneracy": 1, "lies": "150% above the host's phonon bands", "motion": "It mainly stretches Si#2–H#1.", "shares_of_its_kinetic_energy": {"H#1": 0.98}, "moves_for_a_longest_of_1": {"H#1": "-0.58 -0.58 0.58"}, "changes_of_bonds_with_those_moves": {"H#1–Si#2": 1.03}, "direction_of_H#1's_move": "0° from a ⟨111⟩ direction", "isotopes_in_r²SCAN": [{"change": "D in place of H at H#1", "wavenumber_cm⁻¹": 929, "shift_cm⁻¹": -370.2, "ratio_of_H's_to_D's": 1.398}], "anharmonic_in_r²SCAN": {"fundamental_cm⁻¹": "not given, as the stretch pulls on the neighbours too hard for one coordinate to describe it, which makes its harmonic value rough too", "change_in_Si#2–H#1_in_Å_and_energy_in_eV": ["-0.414 1.281", "-0.207 0.202", "0.000 0.000", "0.207 0.088", "0.414 0.246", "0.622 0.405", "0.829 0.549"]}, "by_method_with_64_sites_and_one_k_point_cm⁻¹": {"r²SCAN": 1336, "HSE06": 1310, "PBEsol": 1187, "RPBE": 1260}, "methods'_range_as_%_of_their_mean": 11.7}, {"r²SCAN_wavenumber_cm⁻¹": 773, "degeneracy": 2, "split_in_this_cell_into_cm⁻¹": [774, 773], "lies": "49% above the host's phonon bands", "motion": "H#1 moves across its bond to Si#2: a bend, or wag.", "shares_of_its_kinetic_energy": {"H#1": 0.97}, "isotopes_in_r²SCAN": [{"change": "D in place of H at H#1", "wavenumber_cm⁻¹": 558, "shift_cm⁻¹": -215.1, "ratio_of_H's_to_D's": 1.385}], "by_method_with_64_sites_and_one_k_point_cm⁻¹": {"r²SCAN": 797, "HSE06": 829, "PBEsol": 747, "RPBE": 773}, "methods'_range_as_%_of_their_mean": 10.4}], "light_atoms_in_r²SCAN": [{"atom": "H#1", "neighbours_Å": {"Si#2": 1.64}, "principal_axes": [{"axis": "-0.58 -0.58 0.58", "force_constant_eV/Å²": 6.13, "own_wavenumber_cm⁻¹": 1286, "quartiles_cm⁻¹": [1300, 1300, 1300]}, {"axis": "-0.75 0.66 -0.09", "force_constant_eV/Å²": 2.17, "own_wavenumber_cm⁻¹": 766, "quartiles_cm⁻¹": [770, 770, 770]}, {"axis": "0.33 0.48 0.81", "force_constant_eV/Å²": 2.17, "own_wavenumber_cm⁻¹": 765, "quartiles_cm⁻¹": [770, 770, 770]}], "harmonic_zero_point_energy_saved_by_D_meV": 51}], "bonds_by_method_with_64_sites_and_one_k_point_Å": {"H#1–Si#2": {"r²SCAN": 1.622, "HSE06": 1.638, "PBEsol": 1.672, "RPBE": 1.647}}, "host_crystal": {"primitive_cell_Å": ["0.0000 2.7221 -2.7221", "-2.7221 -2.7221 0.0000", "0.0000 2.7221 2.7221"], "supercell_matrices": {"216 sites": [[-3, -6, -3], [-3, 0, 3], [-3, 0, -3]], "64 sites": [[-2, -4, -2], [-2, 0, 2], [-2, 0, -2]]}}, "run_times": ["r²SCAN relaxation, force constants and local modes, in VASP, in the main cell (217 atoms): 2,990 s on 32 vCPUs (Intel Xeon).", "r²SCAN relaxation and displacements, in VASP, in the small cell (65 atoms): 209 s on 16 vCPUs (AMD EPYC).", "HSE06 relaxation and displacements, in VASP, in the small cell (65 atoms): 727 s on 16 vCPUs (AMD EPYC).", "PBEsol relaxation and displacements, in VASP, in the small cell (65 atoms): 88 s on 16 vCPUs (AMD EPYC).", "RPBE relaxation and displacements, in VASP, in the small cell (65 atoms): 89 s on 16 vCPUs (AMD EPYC).", "r²SCAN single point at another spin, in VASP, in the small cell (65 atoms): 43 s on 16 vCPUs (Intel Xeon)."]}